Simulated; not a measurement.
{"material": "R-3 CaPtF₆(01-12) on P-4m2 InGaSb₂(100) [zincblende (110)]", "family": "junctions of semiconductors and insulators", "design": {"substrate": "InGaSb2", "film": "CaPtF6", "fit": 1}, "method": "One abrupt interface between two stoichiometric slabs in vacuum, at 0 K, with the film strained to the substrate. Indices are on the axes of each space group's standard setting. Each crystal was relaxed beforehand in r²SCAN+rVV10 in VASP. The learned potential PET-MAD ranked its faces and endings, and with D3 chose the arrangement, and but for magnetic metals and some other magnets set the film's thinning and inner displacements and each slab's far face, which DFT holds as they are. r²SCAN+rVV10 in our DFT code (PAW, 480 eV, dipole correction) relaxed up to 6 Å on each side of the interface, and the same atoms of each slab alone, for up to three pairs of endings. The values are those of the pair with the highest work of separation less the cost of its two cuts, which is the potential's less what the bare slabs gain in DFT. Band edges are those of the unstrained bulk crystals in HSE06, plus any spin–orbit shift from r²SCAN in VASP, lined up by the atoms' potentials in each slab's middle, and followed to the interface along any field there.", "check_against_measurements": {"summary": "The valence offsets were compared with published measurements on 103 pairs, whatever face was measured, and the conduction offsets on 40, many of them derived from measured gaps. They were 0.91 and 0.93 eV off (root mean square). Half of the valence offsets were within 0.38 eV, but 19 missed by over 1 eV, and the worst by 3.9 eV. Sorted afterwards, those with a face that is said to be made neutral by a partly filled plane, or with a warning of a field, did no better than predicting no change, and those with a gap of over 6 eV were about 1.2 eV off. The work and the dipole are unchecked. About a fifth of the library was added after this comparison: most of its magnets, ordered alloys and semimetals, every crystal of over 24 atoms, and those with Pr, Nd or a noble gas.", "properties": {"valence offset": {"bar": "missed, with a mean error in a change of 0.92 eV, against a bar of 0.35 and 1.76 for predicting no change", "least_change_taken_as_resolved": "0.95 eV"}, "conduction offset": {"bar": "missed, with a mean error in a change of 0.70 eV, against a bar of 0.35 and 1.42 for predicting no change", "least_change_taken_as_resolved": "0.95 eV"}}}, "known_limit": "Our DFT code often warns that a k-mesh, which is shifted off Γ, lacks the crystal's symmetry. For 107 bulk crystals with that warning, the HSE06 gaps were within 0.1 eV of VASP's. Its effect on the slabs is untested.", "warnings": ["Under this face, InGaSb₂'s ordered cell has planes with unlike shares of In and Ga, where a random alloy's are alike. So its bare levels and the values belong to this ordering and ending, and needn't be the alloy's.", "InGaSb₂ is a small ordered cell, which stands for a crystal whose mixed atoms are usually disordered. Its gap and band edges may differ from a random one's by a few tenths of an eV.", "Nothing tests how far the two crystals would react in time, or whether this interface could be grown. Other faces, endings or oxygen contents can give very different values."], "caution": "Some of these results are doubtful; see the notes after them.", "substrate": {"formula": "InGaSb2", "space_group": "P-4m2", "lattice_lengths_A": [4.445, 4.445, 6.388], "face": "(100)", "cells_in_the_ending": 1, "outer_planes_before_relaxing": "InSb, GaSb at 2.2 Å", "on_the_relaxed_bare_face": "each element's outermost atom lies at a depth of 0.0 Å for Sb, 0.7 Å for In and 2.4 Å for Ga", "hse06_gap_eV": 0.11, "r2scan_rvv10_gap_without_spin_orbit_coupling_eV": 0.06, "spin_orbit_coupling_included": true, "bare_ionisation_energy_eV": 4.44, "bare_electron_affinity_eV": 4.33}, "film": {"formula": "CaPtF6", "space_group": "R-3", "lattice_lengths_A": [5.068, 5.068, 14.946], "face": "(01-12)", "cells_in_the_ending": 1, "outer_planes_before_relaxing": "F, F₂ at 1.1 Å, CaPt at 1.7 Å, F₂ at 2.4 Å", "on_the_relaxed_bare_face": "each element's outermost atom lies at a depth of 0.0 Å for F, 1.7 Å for Pt and 1.8 Å for Ca", "note": "The lattice lengths are the unstrained crystal's, and the bare levels the strained film's.", "hse06_gap_eV": 4.65, "r2scan_rvv10_gap_without_spin_orbit_coupling_eV": 3.16, "spin_orbit_coupling_included": true, "bare_ionisation_energy_eV": 9.33, "bare_electron_affinity_eV": 4.69}, "fit": "4 cells of CaPtF₆(01-12) on 4 of InGaSb₂(100), with [20-2-1] along [011], in 113.6 Å² and 240 atoms; the film is strained by +1.5% and −4.5% in the plane and +1.0% along its normal", "values": {"valence_offset_eV": -4.27, "conduction_offset_eV": 0.26, "work_of_separation_J_per_m2": 0.55, "shortest_distance_across_A": 2.0, "interface_dipole_eV": 0.62, "alignment": "straddling (type I), with the lower conduction edge in InGaSb₂ and the higher valence edge in InGaSb₂"}, "standard_errors": {"valence_offset_eV": 0.2, "conduction_offset_eV": 0.2, "interface_dipole_eV": 0.2}, "definitions": {"valence_offset_eV": "The film's valence edge less the substrate's.", "conduction_offset_eV": "The film's conduction edge less the substrate's.", "work_of_separation_J_per_m2": "The energy to part the interface into two relaxed slabs, with the film still strained.", "shortest_distance_across_A": "The shortest distance between an atom of the substrate and one of the film.", "interface_dipole_eV": "How far joining raises the film's levels against the substrate's, from where a common vacuum level puts them.", "standard_errors": "Rough allowances for tied endings, a field in a slab, charge in r²SCAN's bands or a semimetal's gap on the k-mesh. They aren't statistical, and leave out the method's own error."}, "search": ["the learned potential PET-MAD, with D3's dispersion, relaxed 32 placings of 2 pairs of endings, and has a work of separation of 0.70 J/m² for this one", "InGaSb₂ ends, before relaxing and in one cell of its face, in InSb, GaSb at 2.2 Å", "CaPtF₆ ends, before relaxing and in one cell of its face, in F, F₂ at 1.1 Å, CaPt at 1.7 Å, F₂ at 2.4 Å", "InGaSb₂'s indices are on its ordered cell's axes, and its (100) is the (110) face of its parent zincblende"], "other_endings": ["in the same DFT with InGaSb₂ ending in GaSb, InSb at 2.2 Å, which ranks 0.11 J/m² behind: valence offset −3.90 eV, conduction offset +0.63 eV, dipole +0.84 eV and work of separation 0.44 J/m², with a bare ionisation energy of 4.59 eV for InGaSb₂ and F–Ga nearest across (its joined cell's furthest atom, of F, moved 4.08 Å; less sure, for a rearranged joined cell, the start of a reaction or of mixing and an unsettled relaxation)"], "bonding": "shortest distance across 2.00 Å (F–Sb, the film's atom first); contacts within 1.17 times their covalent radii and 0.7 Å of both atoms' shortest: F–Sb 0.9 per nm² at 2.00 Å, F–In 0.9 per nm² at 2.32 Å, Ca–Sb 0.9 per nm² at 3.66 Å", "structure": {"cell_A": [[4.445, 6.388, 0.0], [-13.334, 6.388, 0.0], [0.0, 0.0, 56.0]], "symbols": "Ga Sb In Sb Ga Sb In Sb Ga Sb In Sb Ga Sb In Sb Ga Sb In Sb Ga Sb In Sb Ga Sb In Sb Ga Sb In Sb Ga Sb In Sb Ga Sb In Sb Ga Sb In Sb Ga Sb In Sb Ga Sb In Sb Ga Sb In Sb Ga Sb In Sb Ga Sb In Sb Ga Sb In Sb Ga Sb In Sb Ga Sb In Sb Ga Sb In Sb F F F Ca Pt F F F F F F Ca Pt F F F F F F Ca Pt F F F F F F Ca Pt F F F F F F Ca Pt F F F F F F Ca Pt F F F F F F Ca Pt F F F F F F Ca Pt F F F F F F Ca Pt F F F F F F Ca Pt F F F F F F Ca Pt F F F F F F Ca Pt F F F F F F Ca Pt F F F F F F Ca Pt F F F F F F Ca Pt F F F F F F Ca Pt F F F F F F Ca Pt F F F F F F Ca Pt F F F F F F Ca Pt F F F F F F Ca Pt F F F", "substrate_atoms": 80, "positions_from_the_learned_potential_A": [[-6.67, 9.15, 8.45], [-8.89, 7.95, 7.58], [-8.89, 6.47, 10.02], [-6.67, 11.12, 10.18], [-6.67, 9.58, 12.35], [-8.89, 8.1, 12.35], [-8.89, 6.39, 14.57], [-6.67, 11.07, 14.57], [-6.67, 9.58, 16.79], [-8.89, 8.1, 16.79], [-8.89, 6.39, 19.01], [-6.67, 11.07, 19.01], [-6.67, 9.58, 21.23], [-8.89, 8.1, 21.23], [-8.89, 6.49, 23.55], [-6.62, 11.1, 23.45], [-6.61, 9.87, 25.84], [-8.82, 8.3, 25.72], [-9.07, 6.65, 28.0], [-6.56, 11.01, 28.24], [-2.23, 9.15, 8.45], [-4.45, 7.95, 7.58], [-4.44, 6.47, 10.02], [-6.67, 4.74, 10.18], [-6.67, 3.19, 12.35], [-4.44, 8.1, 12.35], [-4.44, 6.39, 14.57], [-6.67, 4.68, 14.57], [-6.67, 3.19, 16.79], [-4.44, 8.1, 16.79], [-4.44, 6.39, 19.01], [-6.67, 4.68, 19.01], [-6.67, 3.19, 21.23], [-4.44, 8.1, 21.23], [-4.41, 6.4, 23.46], [-6.67, 4.74, 23.39], [-2.16, 9.47, 25.47], [-4.45, 8.19, 25.64], [-4.16, 5.97, 27.28], [-6.78, 5.0, 27.26], [-11.11, 9.15, 8.45], [-0.0, 1.56, 7.58], [0.0, 0.08, 10.02], [2.22, 4.74, 10.18], [2.22, 3.19, 12.35], [-0.0, 1.71, 12.35], [0.0, 0.0, 14.57], [2.22, 4.68, 14.57], [2.22, 3.19, 16.79], [-0.0, 1.71, 16.79], [0.0, 0.0, 19.01], [2.22, 4.68, 19.01], [2.22, 3.19, 21.23], [-0.0, 1.71, 21.23], [-13.33, 6.39, 23.46], [2.22, 4.69, 23.42], [2.2, 3.34, 25.74], [0.03, 1.73, 25.64], [-8.85, 12.52, 27.63], [2.24, 4.53, 28.08], [-2.23, 2.76, 8.45], [-0.0, 7.95, 7.58], [0.0, 6.47, 10.02], [-2.22, 4.74, 10.18], [-2.22, 3.19, 12.35], [0.0, 8.1, 12.35], [0.0, 6.39, 14.57], [-2.22, 4.68, 14.57], [-2.22, 3.19, 16.79], [0.0, 8.1, 16.79], [0.0, 6.39, 19.01], [-2.22, 4.68, 19.01], [-2.22, 3.19, 21.23], [0.0, 8.1, 21.23], [-0.04, 6.36, 23.47], [-2.24, 4.61, 23.48], [-2.25, 3.12, 25.73], [-0.02, 7.96, 25.77], [-0.15, 5.93, 27.8], [-2.31, 4.18, 28.15], [-10.19, 8.06, 48.42], [1.83, 3.81, 47.44], [-0.93, 2.05, 47.25], [-0.2, 4.11, 46.61], [1.99, 7.33, 46.72], [-11.75, 7.83, 46.21], [3.26, 6.05, 46.0], [-2.46, 1.82, 44.95], [0.22, 3.52, 44.54], [0.16, 0.92, 43.57], [-10.43, 7.13, 43.41], [-1.92, 1.23, 42.83], [0.3, 4.43, 42.83], [-1.17, 3.3, 42.24], [1.55, 3.15, 42.09], [-11.8, 6.9, 41.09], [3.04, 6.94, 40.75], [-2.53, 2.7, 39.75], [0.19, 2.55, 39.6], [0.94, 4.61, 39.01], [-1.28, 1.42, 39.01], [-10.53, 8.27, 38.42], [-0.03, 0.14, 38.27], [-1.16, 2.29, 37.27], [1.46, 3.93, 36.93], [-11.88, 7.67, 35.93], [3.05, 5.93, 35.78], [-0.66, 1.59, 35.27], [1.58, 4.79, 35.2], [0.16, 3.59, 34.6], [-2.69, 2.06, 34.24], [-10.51, 7.18, 33.4], [-0.23, 0.84, 33.1], [-1.17, 2.5, 31.1], [1.5, 2.31, 31.54], [2.48, 4.22, 31.92], [0.09, 1.01, 31.2], [3.1, 6.13, 30.83], [-12.03, 5.88, 31.23], [0.35, 1.21, 29.25], [-3.52, 4.87, 48.42], [-4.84, 7.0, 47.44], [-7.6, 5.24, 47.25], [-6.86, 7.3, 46.61], [-4.67, 10.52, 46.72], [-5.08, 4.63, 46.21], [-3.41, 9.25, 46.0], [-9.12, 5.01, 44.95], [-6.44, 6.72, 44.54], [-6.51, 4.11, 43.57], [-3.76, 3.93, 43.41], [-8.59, 4.43, 42.83], [-6.36, 7.62, 42.83], [-7.83, 6.49, 42.24], [-5.12, 6.35, 42.09], [-5.13, 3.71, 41.09], [-3.63, 10.13, 40.75], [-9.19, 5.89, 39.75], [-6.48, 5.75, 39.6], [-5.72, 7.81, 39.01], [-7.95, 4.61, 39.01], [-3.86, 5.08, 38.42], [-6.7, 3.34, 38.27], [-7.83, 5.49, 37.27], [-5.21, 7.12, 36.93], [-5.22, 4.48, 35.93], [-3.62, 9.12, 35.78], [-7.3, 4.78, 35.26], [-5.1, 8.0, 35.2], [-6.58, 6.87, 34.58], [-9.38, 5.09, 34.36], [-4.01, 4.24, 33.49], [-7.08, 4.36, 32.8], [-8.34, 5.15, 30.54], [-5.37, 5.41, 30.78], [-4.52, 7.15, 32.04], [-6.78, 4.03, 30.9], [-3.72, 9.02, 30.9], [-5.22, 2.89, 31.15], [-6.53, 3.7, 28.92], [-4.63, 9.66, 48.42], [-10.39, 5.41, 47.44], [-8.71, 10.03, 47.25], [-7.98, 12.09, 46.61], [-10.23, 8.93, 46.72], [-6.19, 9.42, 46.21], [-8.97, 7.65, 46.0], [-10.23, 9.8, 44.95], [-7.55, 11.51, 44.54], [-7.62, 8.9, 43.57], [-4.87, 8.72, 43.41], [-9.7, 9.22, 42.83], [-11.92, 6.03, 42.83], [-8.94, 11.28, 42.24], [-6.23, 11.14, 42.09], [-6.25, 8.5, 41.09], [-9.18, 8.54, 40.75], [-10.3, 10.68, 39.75], [-7.59, 10.54, 39.6], [-11.28, 6.21, 39.01], [-9.06, 9.41, 39.01], [-4.97, 9.87, 38.42], [-7.81, 8.13, 38.27], [-8.94, 10.28, 37.27], [-10.76, 5.53, 36.93], [-6.33, 9.27, 35.93], [-9.17, 7.53, 35.78], [-8.44, 9.59, 35.27], [-10.64, 6.39, 35.19], [-7.6, 11.59, 34.5], [-10.5, 9.92, 34.34], [-5.03, 8.89, 33.44], [-8.52, 9.33, 32.83], [-9.26, 9.9, 30.36], [-6.49, 9.77, 31.21], [-10.04, 5.33, 32.09], [-8.04, 8.56, 31.09], [-9.57, 7.35, 30.93], [-6.84, 7.23, 31.88], [-7.66, 7.82, 29.28], [2.04, 6.47, 48.42], [-3.73, 2.21, 47.44], [-2.05, 6.84, 47.25], [-1.31, 8.9, 46.61], [-3.56, 5.73, 46.72], [0.48, 6.23, 46.21], [-2.3, 4.46, 46.0], [-3.57, 6.61, 44.95], [-0.89, 8.31, 44.54], [-0.95, 5.71, 43.57], [1.79, 5.53, 43.41], [-3.03, 6.03, 42.83], [-5.25, 2.83, 42.83], [-2.28, 8.09, 42.24], [0.44, 7.95, 42.09], [0.42, 5.3, 41.09], [-2.51, 5.34, 40.75], [-3.64, 7.49, 39.75], [-0.92, 7.34, 39.6], [-4.61, 3.02, 39.01], [-2.39, 6.21, 39.01], [1.7, 6.67, 38.42], [-1.15, 4.94, 38.27], [-2.27, 7.08, 37.27], [-4.1, 2.33, 36.93], [0.34, 6.08, 35.93], [-2.5, 4.33, 35.78], [-1.75, 6.43, 35.25], [-3.98, 3.23, 35.19], [-1.05, 8.53, 34.57], [-3.86, 6.72, 34.34], [1.75, 5.65, 33.46], [-1.06, 5.36, 33.28], [-2.25, 7.36, 32.22], [0.62, 7.24, 31.9], [-3.13, 2.94, 31.95], [-0.91, 6.12, 31.51], [-2.53, 5.04, 31.12], [0.43, 4.83, 30.89], [-0.78, 6.92, 29.67]], "relaxed_positions_A": [[-6.67, 9.15, 8.45], [-8.89, 7.95, 7.58], [-8.89, 6.47, 10.02], [-6.67, 11.12, 10.18], [-6.67, 9.58, 12.35], [-8.89, 8.1, 12.35], [-8.89, 6.39, 14.57], [-6.67, 11.07, 14.57], [-6.67, 9.58, 16.79], [-8.89, 8.1, 16.79], [-8.89, 6.39, 19.01], [-6.67, 11.07, 19.01], [-6.67, 9.58, 21.23], [-8.89, 8.1, 21.23], [-8.9, 6.47, 23.55], [-6.63, 11.07, 23.47], [-6.59, 9.75, 25.8], [-8.81, 8.22, 25.79], [-8.92, 6.34, 27.89], [-6.61, 10.95, 28.16], [-2.23, 9.15, 8.45], [-4.45, 7.95, 7.58], [-4.44, 6.47, 10.02], [-6.67, 4.74, 10.18], [-6.67, 3.19, 12.35], [-4.44, 8.1, 12.35], [-4.44, 6.39, 14.57], [-6.67, 4.68, 14.57], [-6.67, 3.19, 16.79], [-4.44, 8.1, 16.79], [-4.44, 6.39, 19.01], [-6.67, 4.68, 19.01], [-6.67, 3.19, 21.23], [-4.44, 8.1, 21.23], [-4.46, 6.38, 23.47], [-6.71, 4.71, 23.36], [-2.25, 9.41, 25.37], [-4.49, 8.02, 25.76], [-4.25, 5.89, 27.63], [-6.72, 4.55, 27.49], [-11.11, 9.15, 8.45], [-0.0, 1.56, 7.58], [0.0, 0.08, 10.02], [2.22, 4.74, 10.18], [2.22, 3.19, 12.35], [0.0, 1.71, 12.35], [0.0, 0.0, 14.57], [2.22, 4.68, 14.57], [2.22, 3.19, 16.79], [0.0, 1.71, 16.79], [0.0, 0.0, 19.01], [2.22, 4.68, 19.01], [2.22, 3.19, 21.23], [0.0, 1.71, 21.23], [-13.31, 6.39, 23.48], [2.26, 4.65, 23.47], [2.24, 3.29, 25.79], [0.04, 1.73, 25.69], [-8.86, 12.52, 27.67], [2.22, 4.54, 28.12], [-2.23, 2.76, 8.45], [-0.0, 7.95, 7.58], [0.0, 6.47, 10.02], [-2.22, 4.74, 10.18], [-2.22, 3.19, 12.35], [0.0, 8.1, 12.35], [0.0, 6.39, 14.57], [-2.22, 4.68, 14.57], [-2.22, 3.19, 16.79], [0.0, 8.1, 16.79], [0.0, 6.39, 19.01], [-2.22, 4.68, 19.01], [-2.22, 3.19, 21.23], [0.0, 8.1, 21.23], [0.02, 6.34, 23.45], [-2.24, 4.65, 23.45], [-2.24, 3.15, 25.66], [-0.01, 8.01, 25.7], [-0.11, 6.01, 27.69], [-2.16, 4.16, 28.08], [-10.32, 8.04, 48.41], [1.7, 3.79, 47.44], [-1.07, 2.03, 47.24], [-0.33, 4.09, 46.6], [1.86, 7.31, 46.72], [-11.88, 7.81, 46.2], [3.12, 6.04, 45.99], [-2.59, 1.8, 44.94], [0.09, 3.5, 44.54], [0.03, 0.9, 43.57], [-10.56, 7.11, 43.4], [-2.05, 1.21, 42.83], [0.17, 4.41, 42.83], [-1.3, 3.28, 42.23], [1.41, 3.13, 42.09], [-11.94, 6.88, 41.09], [2.91, 6.92, 40.74], [-2.66, 2.68, 39.74], [0.05, 2.53, 39.59], [0.81, 4.59, 39.0], [-1.41, 1.4, 39.0], [-10.66, 8.25, 38.41], [-0.17, 0.12, 38.27], [-1.29, 2.27, 37.27], [1.33, 3.91, 36.92], [-12.02, 7.65, 35.92], [2.92, 5.91, 35.77], [-0.78, 1.57, 35.21], [1.46, 4.77, 35.18], [0.02, 3.6, 34.57], [-2.8, 2.02, 34.31], [-10.57, 7.11, 33.45], [-0.21, 0.76, 33.2], [-1.15, 2.46, 31.32], [1.49, 2.32, 31.73], [2.4, 4.29, 31.77], [0.15, 1.02, 31.3], [3.15, 6.19, 30.86], [-11.87, 5.97, 31.3], [0.44, 1.25, 29.39], [-3.66, 4.85, 48.41], [-4.97, 6.98, 47.44], [-7.74, 5.22, 47.24], [-7.0, 7.28, 46.6], [-4.81, 10.5, 46.72], [-5.21, 4.61, 46.2], [-3.54, 9.23, 45.99], [-9.26, 4.99, 44.94], [-6.58, 6.7, 44.54], [-6.64, 4.09, 43.57], [-3.9, 3.91, 43.4], [-8.72, 4.41, 42.83], [-6.5, 7.6, 42.83], [-7.97, 6.47, 42.23], [-5.25, 6.33, 42.09], [-5.27, 3.69, 41.09], [-3.76, 10.11, 40.74], [-9.33, 5.87, 39.74], [-6.61, 5.73, 39.59], [-5.86, 7.79, 39.0], [-8.08, 4.59, 39.0], [-3.99, 5.06, 38.41], [-6.84, 3.32, 38.27], [-7.96, 5.47, 37.27], [-5.34, 7.1, 36.92], [-5.35, 4.46, 35.92], [-3.75, 9.11, 35.77], [-7.42, 4.76, 35.07], [-5.21, 7.98, 35.2], [-6.74, 6.91, 34.64], [-9.63, 4.99, 34.49], [-4.08, 4.14, 33.44], [-7.72, 4.85, 32.93], [-8.26, 5.77, 30.16], [-5.17, 6.2, 29.99], [-4.55, 7.94, 31.41], [-6.57, 4.73, 30.33], [-3.48, 9.72, 30.7], [-5.02, 3.56, 30.53], [-6.84, 2.72, 28.3], [-4.77, 9.64, 48.41], [-10.53, 5.39, 47.44], [-8.85, 10.01, 47.24], [-8.11, 12.07, 46.6], [-10.36, 8.91, 46.72], [-6.32, 9.4, 46.2], [-9.1, 7.63, 45.99], [-10.37, 9.78, 44.94], [-7.69, 11.49, 44.54], [-7.75, 8.89, 43.57], [-5.01, 8.71, 43.4], [-9.83, 9.2, 42.83], [-12.06, 6.01, 42.83], [-9.08, 11.26, 42.23], [-6.37, 11.12, 42.09], [-6.38, 8.48, 41.09], [-9.32, 8.52, 40.74], [-10.44, 10.66, 39.74], [-7.72, 10.52, 39.59], [-11.41, 6.19, 39.0], [-9.19, 9.39, 39.0], [-5.11, 9.85, 38.41], [-7.95, 8.11, 38.27], [-9.07, 10.26, 37.27], [-10.9, 5.51, 36.92], [-6.46, 9.25, 35.92], [-9.31, 7.51, 35.77], [-8.54, 9.53, 35.2], [-10.79, 6.36, 35.21], [-7.82, 11.63, 34.66], [-10.59, 9.92, 34.3], [-5.06, 8.85, 33.46], [-8.22, 9.36, 32.98], [-9.07, 10.14, 30.57], [-6.17, 9.75, 31.19], [-9.63, 5.45, 31.98], [-7.87, 8.72, 31.16], [-9.49, 7.67, 31.21], [-6.72, 7.31, 31.83], [-7.63, 8.11, 29.32], [1.9, 6.45, 48.41], [-3.86, 2.19, 47.44], [-2.18, 6.82, 47.24], [-1.44, 8.88, 46.6], [-3.7, 5.71, 46.72], [0.34, 6.21, 46.2], [-2.43, 4.44, 45.99], [-3.7, 6.59, 44.94], [-1.02, 8.29, 44.54], [-1.08, 5.69, 43.57], [1.66, 5.51, 43.4], [-3.17, 6.01, 42.83], [-5.39, 2.81, 42.83], [-2.41, 8.07, 42.23], [0.3, 7.93, 42.09], [0.29, 5.28, 41.09], [-2.65, 5.32, 40.74], [-3.77, 7.47, 39.74], [-1.06, 7.32, 39.59], [-4.75, 3.0, 39.0], [-2.53, 6.19, 39.0], [1.56, 6.66, 38.41], [-1.28, 4.92, 38.27], [-2.41, 7.07, 37.27], [-4.23, 2.31, 36.92], [0.2, 6.06, 35.92], [-2.64, 4.31, 35.77], [-1.88, 6.41, 35.21], [-4.11, 3.21, 35.17], [-1.17, 8.51, 34.57], [-3.97, 6.7, 34.43], [1.61, 5.62, 33.44], [-1.24, 5.55, 33.24], [-2.37, 7.59, 31.97], [0.45, 7.47, 31.98], [-3.22, 3.13, 31.64], [-1.0, 6.3, 31.46], [-2.51, 5.18, 30.98], [0.35, 4.98, 30.98], [-0.76, 7.04, 29.67]], "largest_force_eV_per_A": 0.06}, "notes_on_the_results": {"warnings": ["r²SCAN inverts InGaSb₂'s bands, at least with spin–orbit coupling, so its shifts are those of its p and s levels at Γ, which were told apart once beforehand. Its edges are less sure for that.", "In r²SCAN's narrower gaps the two crystals' bands overlap, so charge that passes between them may make the offsets too small.", "The joined cell has rearranged, moving an atom of F in CaPtF₆ by 3.4 Å, and another search could end elsewhere.", "The crystals have begun to react or mix, and the values include that. These atoms have lost at least half of their shortest bonds to their own crystal, and are bonded to the other: 1 F of CaPtF₆ (from Pt to Sb)."]}, "run_times": ["structure search with the learned potential PET-MAD and D3 (240 atoms): 899 s on 16 vCPUs (AMD EPYC).", "r²SCAN+rVV10 potentials and edges of a bulk crystal in our DFT code, 2 runs (4 to 8 atoms): 4 to 10 s each on 16 vCPUs (AMD EPYC, Intel Xeon).", "HSE06 band edges of a bulk crystal in our DFT code, 2 runs (4 to 8 atoms): 6 to 7 s each on 16 vCPUs (AMD EPYC).", "r²SCAN+rVV10 relaxation of a slab in our DFT code, 7 runs (80 to 240 atoms): 90 to 3,889 s each on 16 vCPUs (AMD EPYC, Intel Xeon).", "r²SCAN+rVV10 single point of a slab in our DFT code, 2 runs (240 atoms): 209 to 249 s each on 60 vCPUs (AMD EPYC).", "r²SCAN+rVV10 single point of a slab in our DFT code, 3 runs (80 to 160 atoms): 82 to 172 s each on 16 vCPUs (AMD EPYC)."]}